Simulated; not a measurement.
{"property": "nucleation of a metal on a surface: a small cluster, flat against heaped", "metal": "Cu", "atoms": 2, "substrate": "bare MgO(100)", "series": ["Cu clusters on bare MgO(100), by the number of atoms", "Clusters of 2 atoms on bare MgO(100), by the metal", "Clusters of 2 Cu atoms, by the substrate"], "slab": "The slab was cut from the bulk crystal, with 3 planes, of which the lowest is held. Its back is bare and relaxed. Its cell has 96 atoms.", "method": "Plane-wave PAW DFT, with a dipole correction, a 2×2 k-mesh shifted off Γ and 0.03 eV of Gaussian smearing, from which the energies are extrapolated to none. r²SCAN+rVV10 (cutoff 570 eV) chose the structures. PBEsol (510 eV) and rev-vdW-DF2 (510 eV) relaxed those again wherever they give a value, with no wider search. All are on r²SCAN+rVV10's lattice. HSE06+D3(BJ) (510 eV) gives single points on r²SCAN+rVV10's structures. In the DFT code each final energy had a search for lower electronic states with collinear spins, which doesn't try every magnetic order. There is no spin–orbit, zero-point or thermal term, and no vibrations were calculated. The free atom is in each method's lowest state, which needn't be the real atom's.", "search": "The learned potentials PET-MAD-S v1.6.0 and PET-OMat-S v1.0.0 (with D3) and a third one relaxed 350 random, grown and altered starts, and any that split or came within 4.3 Å of its periodic image was dropped. r²SCAN+rVV10 at 450 eV on a 1×1 k-mesh shifted off Γ began to relax 8 of their low structures, and went on with 5, of which 3 had the full settings. A potential also chose some of the relaxations' steps, but every structure here ends on DFT's own forces (at most 0.06 eV/Å, or 0.08 in the other relaxed methods).", "definitions": "A cluster is heaped if an atom sits on top of others, or stands over 1.2 Å above one and clearly further from the slab, so an upright one counts. Any other is called flat, and can be tilted, puckered or even three-dimensional. Either may be a saddle. One under which a bond of the slab has parted counts apart, as reacted. Reactions, alloying and defects weren't searched for. But for their difference, the energies are of the lower of flat and heaped, and a positive binding is a gain.", "known_errors": "This method missed our own marks against measurements. In r²SCAN+rVV10, dimers' binding on metals had a median error of 47% (0.09 eV; always guessing the measured median gives 34%), too strong in 6 of 14, with the right sign in 10 of 11 changes over 0.1 eV. Lone atoms' binding, nearly all on metals, had a median error of 26% (0.53 eV; always guessing the measured median gives 15%), too strong in 21 of 26, with the right sign in 48 of 62 changes over 0.1 eV. Whether the flat cluster of six is the lower gave the observed wetting in 50 of 59 pairs, and wrongly said 'wets' in 9 and 'does not wet' in 0, while guessing that metals alone are wetted gets 50. No nitride, silica or passivated face was among these. A search of twice the effort from another seed, on 25 random pairs of this sort, ended over 0.1 eV lower for 8 of 129 structures and as much higher for 1 (by at most 1.2 eV, or 11% of that one's binding against free atoms). It found 6 forms that the first hadn't, and missed 3. With a denser mesh (and a metal one layer thicker) or a wider sheet, the binding per atom of 12 clusters of four against free atoms moved by at most 0.09 eV (2%). Heaped less flat moved by at most 0.11 eV (10% of its mean size), but for one case whose new search missed the lowest heap, by 2.0 eV.", "energies_eV": {"heaped less flat, for the whole cluster (positive if flat is lower)": {"r²SCAN+rVV10": -0.16, "PBEsol": -0.2, "rev-vdW-DF2": -0.32, "HSE06+D3(BJ)": -0.22}, "binding per atom, against lone adatoms": {"r²SCAN+rVV10": 0.67, "PBEsol": 0.81, "rev-vdW-DF2": 0.8, "HSE06+D3(BJ)": 0.69}, "binding of the last atom, against a lone adatom": {"r²SCAN+rVV10": 1.34, "PBEsol": 1.62, "rev-vdW-DF2": 1.6, "HSE06+D3(BJ)": 1.39}, "energy per atom over the bulk metal": {"r²SCAN+rVV10": 2.1, "PBEsol": 2.04, "rev-vdW-DF2": 1.75}, "binding per atom, against free atoms": {"r²SCAN+rVV10": 2.03, "PBEsol": 2.04, "rev-vdW-DF2": 1.84, "HSE06+D3(BJ)": 1.8}}, "agreement_on_the_sign": {"heaped less flat, for the whole cluster (positive if flat is lower)": "all 4 methods agree", "binding per atom, against lone adatoms": "all 4 methods agree"}, "structures_in_r²SCAN+rVV10": {"surface_cell_ang": [[11.87, 0.0], [0.0, 11.87]], "flat": {"shape": "a line", "raised_atoms": 0, "distances_between_neighbours_ang": [2.23], "each_atom's_nearest_in_the_slab_ang": ["O 2.03", "O 2.03"], "heights_over_the_clean_slab's_highest_atom_but_H_ang": [2.01, 2.01], "largest_move_of_a_slab_atom_but_H_ang": 0.09, "bader_charge_e": -0.21, "atoms'_Hirshfeld_moments_muB": [0.0, 0.0], "moment_of_the_cell_muB": 0.0, "highest_filled_and_lowest_empty_level_on_the_mesh_from_the_vacuum_eV": [-4.07, -2.37], "binding_within_the_cluster_lifted_off_and_frozen_eV": 2.25, "binding_of_that_frozen_cluster_to_the_slab_eV": 1.66, "distance_to_its_periodic_image_ang": 9.6, "atoms_from_its_middle_ang": ["Cu -1.12 0.00 0.00", "Cu 1.12 0.00 0.00"], "nearest_slab_atoms_ang": ["O 1.55 0.00 -1.98", "O -1.56 0.00 -1.98", "Mg 0.00 1.55 -1.99", "Mg 0.00 -1.55 -1.99", "Mg 3.00 1.51 -2.05", "Mg 3.00 -1.51 -2.05", "Mg -3.00 1.51 -2.05", "Mg -3.00 -1.51 -2.05"]}, "heaped": {"shape": "a line", "raised_atoms": 1, "distances_between_neighbours_ang": [2.19], "each_atom's_nearest_in_the_slab_ang": ["O 4.08", "O 1.89"], "heights_over_the_clean_slab's_highest_atom_but_H_ang": [4.11, 1.92], "largest_move_of_a_slab_atom_but_H_ang": 0.06, "bader_charge_e": -0.17, "atoms'_Hirshfeld_moments_muB": [0.0, 0.0], "moment_of_the_cell_muB": 0.0, "highest_filled_and_lowest_empty_level_on_the_mesh_from_the_vacuum_eV": [-4.39, -1.78], "binding_within_the_cluster_lifted_off_and_frozen_eV": 2.26, "binding_of_that_frozen_cluster_to_the_slab_eV": 1.81, "distance_to_its_periodic_image_ang": 11.9, "atoms_from_its_middle_ang": ["Cu 0.00 0.00 1.10", "Cu 0.00 0.00 -1.10"], "nearest_slab_atoms_ang": ["O 0.01 0.00 -2.98", "Mg -1.52 1.52 -3.05", "Mg -1.52 -1.52 -3.05", "Mg 1.53 -1.52 -3.05", "Mg 1.53 1.52 -3.05"]}}, "states_in_HSE06+D3(BJ)": {"flat": {"moment_of_the_cell_muB": 0.0, "highest_filled_and_lowest_empty_level_on_the_mesh_from_the_vacuum_eV": [-4.26, -1.97]}, "heaped": {"moment_of_the_cell_muB": 0.0, "highest_filled_and_lowest_empty_level_on_the_mesh_from_the_vacuum_eV": [-4.94, -1.58]}, "clean slab": {"band_edges_from_the_vacuum_on_a_2x2_mesh_through_Gamma_eV": [-6.11, -1.22]}, "D3's_part_of_heaped_less_flat_which_can_jump_with_coordination_eV": 0.23}, "lone_adatom": {"binding_against_the_free_atom_eV": {"r²SCAN+rVV10": 1.36, "PBEsol": 1.23, "rev-vdW-DF2": 1.05, "HSE06+D3(BJ)": 1.1}, "in_r²SCAN+rVV10": {"each_atom's_nearest_in_the_slab_ang": ["O 1.91"], "heights_over_the_clean_slab's_highest_atom_but_H_ang": [1.96], "largest_move_of_a_slab_atom_but_H_ang": 0.06, "bader_charge_e": -0.15, "atoms'_Hirshfeld_moments_muB": [0.8], "moment_of_the_cell_muB": 1.0, "highest_filled_and_lowest_empty_level_on_the_mesh_from_the_vacuum_eV": [-4.04, -2.57]}}, "free_atom's_unpaired_electrons": {"r²SCAN+rVV10": 1.0, "PBEsol": 1.0, "rev-vdW-DF2": 1.0, "HSE06+D3(BJ)": 1.0}, "bulk_metal_cohesive_energy_eV": {"r²SCAN+rVV10": 4.14, "PBEsol": 4.08, "rev-vdW-DF2": 3.6}, "clean_slab_in_r²SCAN+rVV10": {"band_edges_from_the_vacuum_on_a_2x2_mesh_through_Gamma_eV": [-5.46, -1.36]}, "run_times": ["relaxations with a learned potential, and not DFT, 3 runs (97 to 98 atoms): 5 to 8 s each on one shared H100.", "search for a cluster's structures on the learned potential PET-MAD-S v1.6.0, 2 runs (97 to 98 atoms): 108 to 328 s each on 8 vCPUs (AMD EPYC).", "search for a cluster's structures on the learned potential PET-OMat-S v1.0.0, 2 runs (97 to 98 atoms): 74 to 156 s each on 8 vCPUs (Intel Xeon).", "r²SCAN+rVV10 points of a first look at a cluster, in the DFT code, 3 runs (97 to 98 atoms): 107 to 176 s each on 8 vCPUs (AMD EPYC).", "r²SCAN+rVV10 points of a first look at a cluster (first steps chosen on PET-OMat-S v1.0.0, corrected to them), in the DFT code, 2 runs (97 to 98 atoms): 196 to 215 s each on 8 vCPUs (Intel Xeon).", "r²SCAN+rVV10 points of a first look at a cluster (first steps chosen on PET-MAD-S v1.6.0, corrected to them), in the DFT code, 5 runs (98 atoms): 127 to 292 s each on 8 vCPUs (AMD EPYC, Intel Xeon).", "r²SCAN+rVV10 points that relax a cluster (first steps chosen on PET-OMat-S v1.0.0, corrected to them), in the DFT code, 2 runs (97 to 98 atoms): 59 to 65 s each on 8 vCPUs (AMD EPYC, Intel Xeon).", "r²SCAN+rVV10 points that relax a cluster, in the DFT code (98 atoms): 34 s on 8 vCPUs (AMD EPYC).", "r²SCAN+rVV10 points that relax a cluster (first steps chosen on PET-MAD-S v1.6.0, corrected to them), in the DFT code, 2 runs (98 atoms): 198 to 199 s each on 8 vCPUs (Intel Xeon).", "r²SCAN+rVV10 points that relax a cluster, with the search for lower states (first steps chosen on PET-OMat-S v1.0.0, corrected to them), in the DFT code, 2 runs (97 to 98 atoms): 273 to 306 s each on 16 vCPUs (AMD EPYC, Intel Xeon).", "r²SCAN+rVV10 points that relax a cluster, with the search for lower states, in the DFT code (98 atoms): 300 s on 16 vCPUs (AMD EPYC).", "r²SCAN+rVV10 points that relax a cluster, with the search for lower states (first steps chosen on PET-MAD-S v1.6.0, corrected to them), in the DFT code (98 atoms): 340 s on 16 vCPUs (AMD EPYC).", "PBEsol points that relax a cluster, with the search for lower states (first steps chosen on PET-OMat-S v1.0.0, corrected to them), in the DFT code, 2 runs (97 to 98 atoms): 92 to 240 s each on 16 vCPUs (AMD EPYC, Intel Xeon).", "rev-vdW-DF2 points that relax a cluster, with the search for lower states (first steps chosen on PET-OMat-S v1.0.0, corrected to them), in the DFT code, 2 runs (97 to 98 atoms): 103 to 210 s each on 16 vCPUs (AMD EPYC, Intel Xeon).", "HSE06+D3(BJ) single point of a cluster on its slab, with the search for lower states, in the DFT code, 3 runs (97 to 98 atoms): 41 to 44 s each on one H200.", "r²SCAN+rVV10 single points of a cluster lifted off its slab, with the search for lower states, in the DFT code, 2 runs (2 atoms): 59 to 69 s each on 8 vCPUs (Intel Xeon).", "PBEsol points that relax a cluster, with the search for lower states, in the DFT code (98 atoms): 89 s on 16 vCPUs (AMD EPYC).", "rev-vdW-DF2 points that relax a cluster, with the search for lower states, in the DFT code (98 atoms): 113 s on 16 vCPUs (AMD EPYC).", "r²SCAN+rVV10 relaxation of a clean slab (96 atoms): 110 s on 16 vCPUs (AMD EPYC).", "test of whether clusters break a slab's bonds, on the learned potential PET-MAD-S v1.6.0 (100 atoms): 97 s on 4 vCPUs (Intel Xeon).", "test of whether clusters break a slab's bonds, on the learned potential PET-OMat-S v1.0.0 (100 atoms): 71 s on 4 vCPUs (Intel Xeon).", "drawing of a cluster's random starts, 14 runs (97 to 102 atoms): 2 to 3 s each on 4 vCPUs (AMD EPYC).", "PBEsol relaxation of a clean slab, 2 runs (96 atoms): 14 to 66 s each on 16 vCPUs (AMD EPYC).", "rev-vdW-DF2 relaxation of a clean slab, 2 runs (96 atoms): 28 to 109 s each on 16 vCPUs (AMD EPYC).", "r²SCAN+rVV10 single point of a clean slab, with the search for lower states, in the DFT code (96 atoms): 92 s on 16 vCPUs (AMD EPYC).", "r²SCAN+rVV10 states of a free atom in the DFT code (1 atoms): 40 s on 8 vCPUs (AMD EPYC).", "r²SCAN+rVV10 relaxation of a bulk metal in the DFT code (1 atoms): 10 s on 8 vCPUs (AMD EPYC).", "r²SCAN+rVV10 single point of a clean slab, for its band edges, in the DFT code (96 atoms): 9 s on one H200.", "PBEsol single point of a clean slab, with the search for lower states, in the DFT code (96 atoms): 52 s on 16 vCPUs (AMD EPYC).", "PBEsol states of a free atom in the DFT code (1 atoms): 11 s on 8 vCPUs (AMD EPYC).", "PBEsol relaxation of a bulk metal in the DFT code (1 atoms): 8 s on 8 vCPUs (AMD EPYC).", "rev-vdW-DF2 single point of a clean slab, with the search for lower states, in the DFT code (96 atoms): 68 s on 16 vCPUs (AMD EPYC).", "rev-vdW-DF2 states of a free atom in the DFT code (1 atoms): 20 s on 8 vCPUs (AMD EPYC).", "rev-vdW-DF2 relaxation of a bulk metal in the DFT code (1 atoms): 8 s on 8 vCPUs (AMD EPYC).", "HSE06+D3(BJ) single point of a clean slab, with the search for lower states, in the DFT code (96 atoms): 44 s on one H200.", "HSE06+D3(BJ) states of a free atom in the DFT code (1 atoms): 29 s on 8 vCPUs (AMD EPYC).", "HSE06+D3(BJ) single point of a clean slab, for its band edges, in the DFT code (96 atoms): 10 s on one H100."]}